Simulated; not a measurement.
{"material": "amorphous Si₈₇Al₁₃ oxynitride with 29% N", "family": "silicate, aluminate and oxynitride glasses", "design": {"Al": 13, "Mg": 0, "Sr": 0, "La": 0, "Y": 0, "Sc": 0, "Ta": 0, "Ti": 0, "nitrogen": 29}, "nominal_atomic_percent": {"Si": 32.34, "Al": 4.83, "O": 44.61, "N": 18.22}, "method": "One small cell of this glass, which a learned potential quenched from the melt. r²SCAN in the DFT code relaxed the atoms without spin, in a cell whose volume the potential had set, and HSE06 was run on the result. A gap lies between a cell's highest filled and lowest empty levels at Γ, so tail and defect states count. The formation energy is from the elements' crystals and O₂ and N₂ molecules, with no correction. The quench is many orders of magnitude faster than any real melt's, and the glass has no hydrogen or pores, so a deposited film may be denser or lighter. This composition may crystallise, unmix or lose nitrogen when it is really melted.", "check_against_measurements": "None of these values has been checked against measurements.", "atoms_in_the_cell": {"Al": 3, "N": 15, "O": 36, "Si": 27}, "shows_crystalline_order": false, "formation_energy_ev_per_atom": -2.295, "r2scan_gap_ev": 3.464, "hse06_gap_ev": 4.461, "relaxation": {"converged": true, "steps": 6, "energy_change_ev": -0.08, "largest_force_left_ev_per_angstrom": 0.027}, "structure_from_the_learned_potential": {"cubic_cell_side_angstrom": 10.177, "positions_angstrom": {"Al": [[4.245, 6.566, 2.049], [1.427, 8.166, 8.017], [9.639, 8.789, 0.579]], "N": [[3.004, 8.36, 4.589], [9.768, 0.499, 0.786], [7.122, 8.756, 7.509], [3.422, 4.733, 7.607], [2.515, 6.686, 1.446], [4.664, 6.405, 5.921], [8.544, 8.294, 9.465], [3.409, 9.263, 0.396], [7.105, 0.596, 9.925], [2.198, 9.906, 8.023], [5.035, 10.125, 8.389], [3.344, 7.629, 8.364], [5.734, 3.716, 6.366], [0.194, 1.199, 3.525], [5.089, 9.398, 5.441]], "O": [[7.804, 1.313, 2.414], [2.193, 4.223, 2.272], [9.133, 4.951, 5.305], [8.415, 9.689, 4.273], [1.907, 6.916, 6.52], [5.227, 5.639, 1.051], [0.652, 1.366, 6.255], [2.728, 0.957, 4.904], [4.154, 0.092, 2.918], [1.626, 3.279, 4.684], [8.097, 7.046, 4.18], [7.99, 2.178, 4.872], [9.128, 8.204, 2.136], [0.304, 8.034, 4.509], [5.065, 7.275, 3.375], [5.807, 5.347, 8.679], [4.009, 4.412, 4.189], [6.09, 7.749, 9.963], [4.648, 1.39, 0.627], [8.54, 3.021, 0.619], [1.82, 5.879, 4.236], [10.044, 8.359, 7.272], [2.216, 1.315, 1.628], [0.985, 8.112, 9.893], [7.71, 5.519, 0.327], [5.338, 2.739, 8.808], [2.033, 2.491, 8.214], [6.551, 5.042, 4.327], [2.035, 4.549, 9.829], [8.573, 6.211, 7.534], [8.506, 4.691, 2.76], [1.347, 9.172, 2.03], [8.278, 3.46, 7.182], [0.043, 5.222, 0.986], [0.527, 4.561, 7.555], [6.645, 1.2, 6.765]], "Si": [[8.601, 1.074, 3.814], [8.73, 4.574, 1.153], [1.274, 1.708, 4.75], [4.639, 7.756, 4.864], [1.688, 7.344, 4.899], [5.564, 1.258, 9.463], [9.052, 8.27, 3.727], [6.001, 9.872, 6.865], [3.461, 6.437, 7.198], [3.612, 0.466, 1.421], [3.625, 9.228, 8.827], [7.031, 8.997, 9.303], [9.19, 4.819, 6.936], [3.703, 9.924, 4.451], [2.13, 8.236, 0.9], [0.793, 0.591, 1.973], [7.176, 2.647, 6.247], [8.099, 5.433, 4.132], [5.222, 4.877, 5.205], [1.942, 4.142, 8.281], [1.6, 1.136, 7.519], [2.406, 4.427, 3.86], [5.071, 4.09, 7.934], [8.625, 7.859, 7.818], [8.301, 1.377, 0.84], [1.667, 5.21, 1.081], [6.244, 6.091, 10.074]]}}, "structure_relaxed_by_dft": {"cubic_cell_side_angstrom": 10.177, "positions_angstrom": {"Al": [[4.271, 6.618, 1.989], [1.438, 8.178, 8.0], [9.623, 8.788, 0.588]], "N": [[3.004, 8.348, 4.559], [9.773, 0.506, 0.797], [7.131, 8.753, 7.51], [3.419, 4.733, 7.61], [2.518, 6.687, 1.432], [4.66, 6.398, 5.908], [8.528, 8.294, 9.478], [3.406, 9.263, 0.422], [7.11, 0.603, 9.936], [2.227, 9.907, 8.033], [5.063, 10.107, 8.413], [3.351, 7.623, 8.364], [5.727, 3.703, 6.361], [0.182, 1.196, 3.534], [5.084, 9.375, 5.441]], "O": [[7.801, 1.303, 2.42], [2.19, 4.208, 2.265], [9.124, 4.95, 5.302], [8.415, 9.693, 4.301], [1.917, 6.918, 6.514], [5.224, 5.645, 1.009], [0.676, 1.381, 6.277], [2.727, 0.947, 4.889], [4.174, 0.078, 2.918], [1.631, 3.269, 4.683], [8.072, 7.065, 4.222], [7.979, 2.183, 4.871], [9.103, 8.21, 2.152], [0.302, 8.009, 4.486], [5.068, 7.267, 3.362], [5.822, 5.356, 8.645], [4.01, 4.37, 4.191], [6.064, 7.765, 9.934], [4.644, 1.402, 0.624], [8.543, 3.035, 0.646], [1.835, 5.865, 4.217], [10.051, 8.347, 7.271], [2.223, 1.321, 1.677], [0.979, 8.126, 9.89], [7.715, 5.539, 0.294], [5.343, 2.743, 8.812], [2.04, 2.493, 8.245], [6.545, 5.033, 4.323], [2.029, 4.56, 9.823], [8.567, 6.205, 7.538], [8.494, 4.739, 2.753], [1.34, 9.172, 2.038], [8.27, 3.45, 7.189], [0.041, 5.226, 0.99], [0.521, 4.56, 7.55], [6.639, 1.191, 6.755]], "Si": [[8.586, 1.07, 3.818], [8.715, 4.602, 1.152], [1.272, 1.697, 4.757], [4.631, 7.743, 4.848], [1.691, 7.333, 4.883], [5.573, 1.262, 9.47], [9.037, 8.272, 3.739], [6.011, 9.853, 6.859], [3.468, 6.435, 7.186], [3.617, 0.48, 1.437], [3.655, 9.21, 8.857], [7.019, 9.016, 9.289], [9.173, 4.819, 6.933], [3.699, 9.913, 4.442], [2.11, 8.239, 0.907], [0.794, 0.59, 1.989], [7.171, 2.638, 6.251], [8.089, 5.453, 4.136], [5.215, 4.865, 5.198], [1.934, 4.139, 8.278], [1.633, 1.14, 7.539], [2.417, 4.412, 3.854], [5.081, 4.089, 7.934], [8.633, 7.857, 7.839], [8.308, 1.388, 0.849], [1.661, 5.209, 1.083], [6.25, 6.111, 10.043]]}}, "run_times": ["a learned potential's quench at 7 K/ps in LAMMPS, 4 melts to a run, 4 runs (401 to 403 atoms): 3,925 to 4,078 s each on 4 vCPUs (AMD EPYC).", "a learned potential's quench of 6 small cells in LAMMPS (78 atoms): 218 s on 4 vCPUs (AMD EPYC).", "r²SCAN relaxation, 6 runs (78 to 81 atoms): 12 to 61 s each on 16 vCPUs (AMD EPYC, Intel Xeon).", "r²SCAN single point, 6 runs (78 to 81 atoms): 5 to 15 s each on 16 vCPUs (AMD EPYC, Intel Xeon).", "HSE06 single point, 6 runs (78 to 81 atoms): 11 to 30 s each on 16 vCPUs (AMD EPYC, Intel Xeon)."]}